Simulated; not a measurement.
{"property": "segregation of a dopant, solute or vacancy to a planar fault", "host": "AlN", "host_structure": "wurtzite", "fault": "inversion domain boundary of the type IDB* on (1 0 -1 0)", "guest": "Ge on a site of Al, at a charge of +1", "series": ["Guests on sites of Al at the inversion domain boundary of the type IDB* on (1 0 -1 0) in wurtzite AlN"], "definition": "A segregation energy is that of the cell with the guest at a site, less that with it at the reference, 9.0 Å from the fault's middle. A negative one means that the fault binds the guest. The two elements change places across the boundary, and one side is shifted by c/2, so that as built no like atoms bond. The cell has a uniform background of opposite charge, and no free carriers. The record is for this charge alone, which needn't be the stable one.", "method": "r²SCAN, with plane waves and PAW, in a fixed periodic cell of 336 sites, in which the faults lie 19 Å apart and the guest 9.3 Å from its images. The learned potential PET-MAD, which knows no charge, relaxed 24 starts, with the guest or its neighbours pushed off each site. r²SCAN relaxed every atom, from each ideal site, shaken and without symmetry. The plane waves faded out smoothly about a cutoff of 510 eV, with Gaussian smearing of 0.01 eV, and energies are taken to zero width. The k-mesh was 2×2×1, shifted off Γ. The DFT code's search for lower electronic states ran on each final structure, and included magnetic ones. HSE06 and PBEsol repeated the main sites as single points on r²SCAN's structures, at 480 and 480 eV. The structures were scaled by 1.002 for PBEsol, which brings the pure host to that functional's own volume. There is no spin–orbit coupling, and no vibration or temperature. Neighbours are listed out to 2.30 Å, or to 1.22 times the nearest one's distance if that is more.", "known_errors": "No segregation energy has been checked against a measurement. Wider or longer cells moved ten guests' energies by 0.003 eV (3%) on average, and at most by 0.019. A search with about three times the starts, and harder shakes, changed one of 32 cases drawn at random by over 0.01 eV: an interstitial H, by 0.08. None of those guests had a lone pair.", "segregation_energy_on_the_site_nearest_the_fault's_middle_eV": {"r2SCAN": 0.113, "HSE06": 0.109, "PBEsol": 0.103}, "agreement": "The methods agree on the sign. They span 0.01, or 9% of their mean size.", "lowest_site_near_the_fault": {"height_ang": -4.5, "segregation_energy_eV": {"r2SCAN": -0.019, "HSE06": -0.017, "PBEsol": -0.016}}, "sites": [{"height_ang": -0.94, "segregation_energy_eV": {"r2SCAN": 0.113, "HSE06": 0.109, "PBEsol": 0.103}, "r2SCAN": {"without_the_guest": {"neighbours_ang": "2 N at 1.874, 1 N at 1.883, 1 N at 1.921", "bader_charge_e": 2.5}, "neighbours_ang": "2 N at 1.859, 1 N at 1.866, 1 N at 1.898", "move_off_the_site_ang": 0.01, "bader_charge_e": 2.08, "gap_on_a_mesh_that_misses_the_band_edges_eV": 4.46}}, {"height_ang": -1.8, "segregation_energy_eV": {"r2SCAN": -0.013, "HSE06": -0.019, "PBEsol": -0.017}, "r2SCAN": {"without_the_guest": {"neighbours_ang": "2 N at 1.871, 1 N at 1.890, 1 N at 1.896", "bader_charge_e": 2.51}, "neighbours_ang": "2 N at 1.855, 2 N at 1.875", "move_off_the_site_ang": 0.01, "bader_charge_e": 2.1, "gap_on_a_mesh_that_misses_the_band_edges_eV": 4.63}}, {"height_ang": -3.61, "segregation_energy_eV": {"r2SCAN": 0.037}, "r2SCAN": {"without_the_guest": {"neighbours_ang": "2 N at 1.887, 2 N at 1.895", "bader_charge_e": 2.5}, "neighbours_ang": "2 N at 1.870, 2 N at 1.877", "move_off_the_site_ang": 0.01, "bader_charge_e": 2.08, "gap_on_a_mesh_that_misses_the_band_edges_eV": 4.56}}, {"height_ang": -4.5, "segregation_energy_eV": {"r2SCAN": -0.019, "HSE06": -0.017, "PBEsol": -0.016}, "r2SCAN": {"without_the_guest": {"neighbours_ang": "3 N at 1.888, 1 N at 1.901", "bader_charge_e": 2.5}, "neighbours_ang": "3 N at 1.871, 1 N at 1.883", "move_off_the_site_ang": 0.01, "bader_charge_e": 2.08, "gap_on_a_mesh_that_misses_the_band_edges_eV": 4.61}}, {"height_ang": -7.19, "segregation_energy_eV": {"r2SCAN": -0.003}, "r2SCAN": {"without_the_guest": {"neighbours_ang": "3 N at 1.888, 1 N at 1.900", "bader_charge_e": 2.5}, "neighbours_ang": "3 N at 1.871, 1 N at 1.881", "move_off_the_site_ang": 0.01, "bader_charge_e": 2.08, "gap_on_a_mesh_that_misses_the_band_edges_eV": 4.68}}, {"height_ang": 8.98, "role": "the reference", "stands_at_eV": 0.0, "r2SCAN": {"without_the_guest": {"neighbours_ang": "3 N at 1.888, 1 N at 1.900", "bader_charge_e": 2.5}, "neighbours_ang": "3 N at 1.871, 1 N at 1.881", "move_off_the_site_ang": 0.01, "bader_charge_e": 2.08, "gap_on_a_mesh_that_misses_the_band_edges_eV": 4.68}}], "clean_fault_r2SCAN": {"energy_mJ_per_m2": 245, "expansion_along_the_normal_ang": 0.029, "volume_for_each_site_ang3": 10.42}, "perfect_crystal_r2SCAN": {"space_group": "P6_3mc (186)", "unstrained_cell_to_which_the_indices_refer": {"a_ang": 3.107, "b_ang": 3.107, "c_ang": 4.979, "alpha": 90.0, "beta": 90.0, "gamma": 120.0}, "bulk_modulus_at_fixed_shape_and_sites_GPa": 211, "unstrained_gap_eV": 4.91}, "structures_r2SCAN": {"about": "The atoms are those nearest the guest, in Å from it, with z along the fault's normal.", "cell_ang": [[9.321, 0.0, 0.0], [0.0, 9.958, 0.0], [0.0, 0.0, 37.73]], "at_a_height_of_-0.94_ang": ["Ge 0.000 0.000 0.000", "N -1.538 0.596 -0.858", "N 1.538 0.596 -0.858", "N 0.000 0.099 1.864", "N 0.000 -1.898 0.000", "Al 0.000 -1.855 1.916", "N 0.000 3.064 0.016", "Al -1.553 2.520 -0.859", "Al 1.553 2.520 -0.859", "Al -1.577 -2.509 -0.877", "Al 1.577 -2.509 -0.877", "Al -1.552 -0.014 -2.699", "Al 1.552 -0.014 -2.699", "Al 3.128 0.004 0.013", "Al -3.128 0.004 0.013", "Al -1.576 0.702 2.761", "Al 1.576 0.702 2.761"], "at_the_reference": ["Ge 0.000 0.000 0.000", "N 0.000 -0.596 -1.772", "N 1.537 -0.595 0.888", "N -1.537 -0.595 0.888", "N 0.000 1.881 0.000", "N 0.000 -3.084 0.000", "Al 1.578 2.497 0.914", "Al -1.578 2.497 0.914", "Al 0.000 2.496 -1.826", "Al 1.555 -2.530 0.902", "Al -1.555 -2.530 0.902", "Al 0.000 -2.531 -1.800", "Al 3.128 0.001 -0.014", "Al -3.128 0.001 -0.014", "Al 1.577 0.000 -2.708", "Al -1.577 0.000 -2.708", "Al 1.552 0.000 2.725", "Al -1.552 0.000 2.725"]}, "run_times": ["r²SCAN relaxation of the perfect crystal, in the DFT code (4 atoms): 10 s on 8 vCPUs (AMD EPYC).", "a search of a boundary's structures on the learned potential PET-MAD (56 atoms): 50 s on 16 vCPUs (AMD EPYC).", "r²SCAN relaxation of a fault, with single points of it and of the perfect crystal, in the DFT code (56 atoms): 285 s on 16 vCPUs (AMD EPYC).", "a search of a guest's sites and forms on the learned potential PET-MAD (336 atoms): 207 s on 16 vCPUs (AMD EPYC).", "r²SCAN runs of the wide cell without a guest, in the DFT code, 2 runs (336 atoms): 19 to 100 s each on 16 vCPUs (AMD EPYC).", "r²SCAN relaxation and single point of a guest at one site, in the DFT code, 6 runs (336 atoms): 265 to 554 s each on 16 vCPUs (AMD EPYC, AMD EPYC 9R45, Intel Xeon).", "HSE06 single points on r²SCAN's structures, in the DFT code (336 atoms): 101 s on one H100.", "PBEsol search for the perfect crystal's volume, in the DFT code (4 atoms): 4 s on 8 vCPUs (AMD EPYC).", "PBEsol single points on r²SCAN's structures, in the DFT code, 4 runs (336 atoms): 127 to 289 s each on 16 vCPUs (Intel Xeon, Intel Xeon 6975P-C)."]}